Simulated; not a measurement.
{"formula": "Ca3In2(SeO3)6", "space_group": "R-3c", "property": "orbital make-up of the electronic states", "method": {"name": "r²SCAN, with Löwdin's projections of the states", "program": "our DFT code", "known_error": "In our tests on 61 crystals, our DFT code and VASP agreed within 0.05 eV on a centre and 1 point on a share nine times in ten, but another choice of orbitals often changes a share by 10 to 60% of itself, and typically moves a centre by 0.1 eV, or by 0.3 for an early metal's d and 0.7 for a metal's p."}, "notes": ["Our DFT code projects the states on free atoms' orbitals, made orthogonal by Löwdin's method, and our own script averages over energy, so counts and shares are approximate.", "A shell's centre is the mean energy of the middle 80% of its filled states, over all its element's atoms, and its marks are the means around their 10% and 90% points. Its count includes its share of the bonds, so a formally empty shell has one too.", "What a shell has below the lowest energy that is counted, as in the 2s bands of N, O and F, is left out, so its count can be short.", "Energies are from the valence-band top, and states are counted down to −12 eV, or −17 for In 5s. A shell may have gaps between its marks, so its centre is a mean and needn't be a level. Weight in a distant band can pull a mark far out, and the centre too.", "The shares of the highest filled and the lowest empty state are means over any states that are degenerate with them. Those within 0.3 eV can differ, since a flatter band nearby can outweigh that state.", "The rest of the states lies in shells that aren't named, such as most elements' outer s, or in no orbital, as between the atoms. Most metals' empty p shells aren't projected on, so their neighbours' counts and shares take in part of that weight.", "The empty d shell of Ca is projected on for the shares, and not for the counts.", "The d shell of Ca is wide enough to take in part of the neighbours' states, so its weight in the filled states can be too high.", "These states are calculated without spin–orbit coupling, which would split In 5p and Se 4p.", "The remaining notes are on the crystal's structure and ground state.", "The gap in r²SCAN is typically 20 to 30% too narrow, by our tests."], "structure": {"cell": {"a": 8.615, "c": 40.821}, "sites": [["Ca", "18e", 0.4118, 0, 0.25], ["In", "6a", 0, 0, 0.25], ["In", "6b", 0, 0, 0], ["Se", "36f", 0.016, 0.3031, 0.8019], ["O", "36f", 0.0664, 0.2351, 0.3931], ["O", "36f", 0.0747, 0.2233, 0.0324], ["O", "36f", 0.1018, 0.2302, 0.2175]], "relaxed_in": "r²SCAN", "starting_structure": "a guess, made by putting other elements into another crystal's structure, and relaxing or resizing it with learned potentials"}, "values": {"filled_shells": {"In 5s": {"electrons_per_atom": 0.5, "centre_eV": -5.66, "lower_mark_eV": -8.5, "upper_mark_eV": -3.2}, "In 5p": {"electrons_per_atom": 0.8, "centre_eV": -4.19, "lower_mark_eV": -7.4, "upper_mark_eV": -1.6}, "Se 4p": {"electrons_per_atom": 2.1, "centre_eV": -4.72, "lower_mark_eV": -6.5, "upper_mark_eV": -1.3}, "O 2p": {"electrons_per_atom": 4.9, "centre_eV": -2.58, "lower_mark_eV": -5.9, "upper_mark_eV": -0.7}}, "shares_within_0.3_eV_of_the_valence_band_top_percent": {"O 2p": 78, "Se 4p": 10, "Ca 3d": 1, "the rest": 11}, "shares_within_0.3_eV_of_the_conduction_band_bottom_percent": {"Se 4p": 37, "O 2p": 21, "In 5s": 16, "Ca 3d": 5, "In 5p": 1, "the rest": 19}, "shares_of_the_highest_filled_state_percent": {"O 2p": 76, "Se 4p": 11, "Ca 3d": 1, "the rest": 12}, "shares_of_the_lowest_empty_state_percent": {"Se 4p": 39, "O 2p": 19, "In 5s": 15, "Ca 3d": 6, "In 5p": 1, "the rest": 19}}, "ground_state": {"method": "r²SCAN", "program": "our DFT code", "energy_above_hull_meV_per_atom": 0, "magnetic_order": "none"}, "run_times": {"this_property": ["Our DFT code, r²SCAN single point with density of states, 2 runs (58 atoms, 4×4×4 k-mesh, 8×8×8 k-mesh for the density of states): 3.5 min each on 16 vCPUs (AMD EPYC).", "Of these, the runs added for the analysis of the shells (methods run: r²SCAN) used 56 vCPU-minutes.", "Of these, the runs added for the analysis of the band edges (methods run: r²SCAN) used 55 vCPU-minutes.", "A calculation may also rest on runs that weren't added for it."]}}